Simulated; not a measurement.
{"material": "I4/mcm Fe₂B(101) on Fm-3m NaBr(100)", "family": "metals on semiconductors and insulators", "design": {"substrate": "NaBr", "film": "Fe2B", "fit": 1}, "method": "One abrupt interface between two stoichiometric slabs in vacuum, at 0 K, with the film strained to the substrate. Indices are on the axes of each space group's standard setting. Each crystal was relaxed beforehand in r²SCAN+rVV10 in VASP. The learned potential PET-MAD ranked its faces and endings, and with D3 chose the arrangement, and but for magnetic metals and some other magnets set the film's thinning and inner displacements and each slab's far face, which DFT holds as they are. r²SCAN+rVV10 in our DFT code (PAW, 480 eV, dipole correction) relaxed up to 6 Å on each side of the interface, and the same atoms of each slab alone, for up to three pairs of endings. The values are those of the pair with the highest work of separation less the cost of its two cuts, which is the potential's less what the bare slabs gain in DFT. Band edges are those of the unstrained bulk crystals in HSE06, plus any spin–orbit shift from r²SCAN in VASP, lined up by the atoms' potentials in each slab's middle, and followed to the interface along any field there.", "check_against_measurements": {"summary": "The barriers were compared with published measurements on 249 pairs, whatever face was measured and with a pair's two barriers related by its measured gap, and were 0.45 eV off for electrons and 0.53 for holes (root mean square), with the largest misses on wide gaps. Their differences between two substrates under one metal beat predicting none, though for electrons only narrowly without the gaps of over 5 eV, but those between two metals on one substrate didn't: they were 0.44 eV off against 0.38, though 70% of those measured at 0.2 eV or more had the right sign. The works were compared with those of 62 pairs, mostly from liquid drops on ceramics or glass and then raised by 28% (the median by which the solid metals' calculated surface energies exceed their liquids' measured surface tensions), and were 0.76 J/m² too high on average, most of all on nitrides, SiC and diamond, and their differences were worse than predicting none (1.04 against 0.54 J/m²). The dipole is unchecked. Where two metals' barriers were calculated to differ by 0.65 eV or more, the measured difference was typically a third of that, so a ranking of metals is the calculation's, and may not hold in real contacts. The 25 electron barriers that were calculated at 0.6 eV or less, with 1.5 eV or more for holes, were 0.5 eV too low on average. About a fifth of the library was added after this comparison: most of its magnets, ordered alloys and semimetals, every crystal of over 24 atoms, and those with Pr, Nd or a noble gas. Eleven electron barriers with those metals, seven of them Cr's, were then 0.77 eV off, or 0.43 without Cr on BN, which was 2.2 eV too low. Three more were stopped unfinished.", "properties": {"electron barrier": {"bar": "missed, with an error in a change of substrate of 0.63 eV, against a bar of 0.40 and 1.31 for predicting no change", "least_change_taken_as_resolved": "0.65 eV"}, "hole barrier": {"bar": "missed, with an error in a change of substrate of 0.80 eV, against a bar of 0.40 and 1.71 for predicting no change", "least_change_taken_as_resolved": "0.8 eV"}}, "failed": {"a barrier's change between two metals on one substrate": "an error of 0.44 eV, against a bar of 0.40 and 0.38 for predicting no change", "work of separation": "an error in a change of 1.04 J/m², against a bar of 0.45 and 0.54 for predicting no change"}}, "known_limit": "Against measurements of liquid metals on crystals with a gap, this method's works of separation did worse than predicting no change. They are those of ideal, clean faces, and can be many times the measured ones, above all on diamond, SiC and nitrides. Our DFT code often warns that a k-mesh, which is shifted off Γ, lacks the crystal's symmetry. For 107 bulk crystals with that warning, the HSE06 gaps were within 0.1 eV of VASP's. Its effect on the slabs is untested.", "warnings": ["Nothing tests how far the two crystals would react in time, or whether this interface could be grown. Other faces, endings or oxygen contents can give very different values."], "substrate": {"formula": "NaBr", "space_group": "Fm-3m", "lattice_lengths_A": [5.89, 5.89, 5.89], "face": "(100)", "cells_in_the_ending": 1, "outer_planes_before_relaxing": "NaBr, NaBr at 2.9 Å", "on_the_relaxed_bare_face": "each element's outermost atom lies at a depth of 0.0 Å for Br and 0.1 Å for Na", "hse06_gap_eV": 5.34, "r2scan_rvv10_gap_without_spin_orbit_coupling_eV": 5.01, "spin_orbit_coupling_included": true, "bare_ionisation_energy_eV": 6.88, "bare_electron_affinity_eV": 1.54}, "film": {"formula": "Fe2B", "space_group": "I4/mcm", "lattice_lengths_A": [5.081, 5.081, 4.226], "face": "(101)", "cells_in_the_ending": 1, "outer_planes_before_relaxing": "FeB, Fe at 0.5 Å, FeB at 1.8 Å, Fe at 2.2 Å", "on_the_relaxed_bare_face": "each element's outermost atom lies at a depth of 0.0 Å for Fe and 0.4 Å for B", "note": "The lattice lengths are the unstrained crystal's, and the bare levels the strained film's.", "bare_work_function_eV": 4.24}, "fit": "4 cells of Fe₂B(101) on 4 of NaBr(100), with [1-1-1] along [011], in 69.4 Å² and 140 atoms; the film is strained by +3.4% and −0.1% in the plane and −1.8% along its normal", "values": {"electron_barrier_eV": 1.68, "hole_barrier_eV": 3.66, "work_of_separation_J_per_m2": 0.57, "shortest_distance_across_A": 2.61, "interface_dipole_eV": 1.02}, "standard_errors": {}, "definitions": {"electron_barrier_eV": "The substrate's conduction edge less the Fermi level.", "hole_barrier_eV": "The Fermi level less the substrate's valence edge.", "work_of_separation_J_per_m2": "The energy to part the interface into two relaxed slabs, with the film still strained.", "shortest_distance_across_A": "The shortest distance between an atom of the substrate and one of the film.", "interface_dipole_eV": "How far joining raises the film's levels against the substrate's, from where a common vacuum level puts them."}, "search": ["the learned potential PET-MAD, with D3's dispersion, relaxed 32 placings, and has a work of separation of 0.82 J/m² for this one", "NaBr ends, before relaxing and in one cell of its face, in NaBr, NaBr at 2.9 Å", "Fe₂B ends, before relaxing and in one cell of its face, in FeB, Fe at 0.5 Å, FeB at 1.8 Å, Fe at 2.2 Å", "the potential has no spin, and was given Cr in place of Fe", "in the search, ferromagnetic Fe₂B kept its bulk's structure throughout"], "other_endings": [], "bonding": "shortest distance across 2.61 Å (Fe–Br, the film's atom first); contacts within 1.17 times their covalent radii and 0.7 Å of both atoms' shortest: Fe–Br 5.8 per nm² at 2.61–2.73 Å, B–Na 4.3 per nm² at 2.89–2.92 Å, Fe–Na 7.2 per nm² at 2.99–3.24 Å", "structure": {"cell_A": [[4.165, 0.0, 0.0], [0.0, 16.66, 0.0], [0.0, 0.0, 44.8]], "symbols": "Na Br Na Br Na Br Na Br Na Br Na Br Na Br Na Br Na Br Na Br Na Br Na Br Na Br Na Br Na Br Na Br Na Br Na Br Na Br Na Br Na Br Na Br Na Br Na Br Na Br Na Br Na Br Na Br Fe B Fe Fe B Fe Fe B Fe Fe B Fe Fe B Fe Fe B Fe Fe B Fe Fe B Fe Fe B Fe Fe B Fe Fe B Fe Fe B Fe Fe B Fe Fe B Fe Fe B Fe Fe B Fe Fe B Fe Fe B Fe Fe B Fe Fe B Fe Fe B Fe Fe B Fe Fe B Fe Fe B Fe Fe B Fe Fe B Fe Fe B Fe Fe B Fe", "substrate_atoms": 56, "positions_from_the_learned_potential_A": [[0.0, 16.66, 7.36], [2.08, 2.08, 7.23], [2.09, 2.08, 10.22], [4.16, 16.66, 10.25], [0.0, 0.0, 13.19], [2.08, 2.08, 13.19], [2.08, 2.08, 16.13], [0.0, 0.0, 16.13], [0.0, 0.0, 19.08], [2.08, 2.08, 19.08], [2.2, 2.1, 21.91], [0.17, 0.04, 22.06], [0.93, 16.65, 24.99], [2.62, 2.09, 24.96], [0.0, 4.16, 7.36], [2.08, 6.24, 7.23], [2.09, 6.25, 10.22], [4.16, 4.16, 10.25], [0.0, 4.16, 13.19], [2.08, 6.25, 13.19], [2.08, 6.25, 16.13], [0.0, 4.16, 16.13], [0.0, 4.16, 19.08], [2.08, 6.25, 19.08], [2.03, 6.23, 21.93], [0.05, 4.16, 22.12], [0.43, 3.92, 25.11], [1.67, 6.3, 24.96], [0.0, 8.33, 7.36], [2.08, 10.41, 7.23], [2.09, 10.41, 10.22], [4.16, 8.33, 10.25], [4.16, 8.33, 13.19], [2.08, 10.41, 13.19], [2.08, 10.41, 16.13], [4.16, 8.33, 16.13], [0.0, 8.33, 19.08], [2.08, 10.41, 19.08], [1.93, 10.37, 21.91], [4.01, 8.31, 22.1], [3.65, 8.11, 25.11], [1.04, 10.31, 25.05], [0.0, 12.49, 7.36], [2.08, 14.57, 7.23], [2.09, 14.58, 10.22], [4.16, 12.49, 10.25], [0.0, 12.49, 13.19], [2.08, 14.58, 13.19], [2.08, 14.58, 16.13], [0.0, 12.49, 16.13], [0.0, 12.49, 19.08], [2.08, 14.58, 19.08], [2.15, 14.58, 21.94], [4.08, 12.46, 22.15], [3.1, 12.16, 25.14], [3.16, 14.82, 24.98], [3.76, 8.22, 37.57], [3.76, 10.44, 37.31], [1.67, 9.89, 37.04], [1.65, 7.68, 35.98], [2.69, 11.29, 35.71], [3.73, 9.35, 35.45], [1.63, 9.92, 34.38], [2.67, 7.98, 34.12], [3.71, 11.6, 33.86], [3.69, 9.38, 32.79], [1.6, 8.83, 32.52], [1.6, 11.06, 32.26], [3.67, 11.63, 31.19], [0.54, 9.68, 30.93], [2.62, 9.13, 30.67], [1.56, 11.09, 29.6], [3.64, 10.54, 29.34], [0.51, 8.59, 29.07], [2.58, 9.16, 28.01], [2.58, 11.39, 27.74], [0.49, 10.84, 27.48], [0.64, 4.05, 37.57], [0.63, 6.28, 37.31], [2.71, 5.73, 37.04], [2.7, 3.51, 35.98], [3.73, 7.13, 35.71], [0.6, 5.19, 35.45], [2.67, 5.76, 34.38], [3.71, 3.82, 34.12], [0.58, 7.43, 33.86], [0.57, 5.22, 32.79], [2.65, 4.67, 32.52], [2.64, 6.89, 32.26], [0.55, 7.46, 31.19], [1.58, 5.52, 30.93], [3.66, 4.97, 30.67], [2.6, 6.92, 29.6], [0.52, 6.37, 29.34], [1.55, 4.43, 29.07], [3.62, 5.0, 28.01], [3.62, 7.22, 27.74], [1.53, 6.67, 27.48], [1.68, 16.55, 37.57], [1.67, 2.11, 37.31], [3.75, 1.56, 37.04], [3.74, 16.01, 35.98], [0.61, 2.96, 35.71], [1.64, 1.02, 35.45], [3.72, 1.59, 34.38], [0.59, 16.31, 34.12], [1.62, 3.27, 33.86], [1.61, 1.05, 32.79], [3.69, 0.5, 32.52], [3.68, 2.73, 32.26], [1.59, 3.3, 31.19], [2.62, 1.35, 30.93], [0.54, 0.8, 30.67], [3.64, 2.76, 29.6], [1.56, 2.21, 29.34], [2.59, 0.26, 29.07], [0.5, 0.83, 28.01], [0.49, 3.06, 27.74], [2.57, 2.51, 27.48], [2.72, 12.38, 37.57], [2.71, 14.61, 37.31], [0.63, 14.06, 37.04], [0.61, 11.84, 35.98], [1.65, 15.46, 35.71], [2.69, 13.52, 35.45], [0.59, 14.09, 34.38], [1.63, 12.15, 34.12], [2.66, 15.76, 33.86], [2.65, 13.55, 32.79], [0.56, 13.0, 32.52], [0.56, 15.22, 32.26], [2.63, 15.79, 31.19], [3.66, 13.85, 30.93], [1.58, 13.3, 30.67], [0.52, 15.25, 29.6], [2.6, 14.7, 29.34], [3.63, 12.76, 29.07], [1.54, 13.33, 28.01], [1.53, 15.55, 27.74], [3.61, 15.0, 27.48]], "relaxed_positions_A": [[0.0, 16.66, 7.36], [2.08, 2.08, 7.23], [2.09, 2.08, 10.22], [4.16, 16.66, 10.25], [0.0, 0.0, 13.19], [2.08, 2.08, 13.19], [2.08, 2.08, 16.13], [0.0, 0.0, 16.13], [0.0, 0.0, 19.08], [2.08, 2.08, 19.08], [2.2, 2.11, 21.95], [0.17, 0.03, 22.01], [0.76, 16.67, 25.0], [2.59, 2.08, 24.88], [0.0, 4.16, 7.36], [2.08, 6.24, 7.23], [2.09, 6.25, 10.22], [4.16, 4.16, 10.25], [0.0, 4.16, 13.19], [2.08, 6.25, 13.19], [2.08, 6.25, 16.13], [0.0, 4.16, 16.13], [0.0, 4.16, 19.08], [2.08, 6.25, 19.08], [2.04, 6.25, 21.98], [0.05, 4.17, 22.05], [0.41, 3.96, 25.16], [1.82, 6.28, 24.91], [0.0, 8.33, 7.36], [2.08, 10.41, 7.23], [2.09, 10.41, 10.22], [4.16, 8.33, 10.25], [4.16, 8.33, 13.19], [2.08, 10.41, 13.19], [2.08, 10.41, 16.13], [4.16, 8.33, 16.13], [0.0, 8.33, 19.08], [2.08, 10.41, 19.08], [1.97, 10.39, 21.99], [4.03, 8.31, 22.03], [3.78, 8.17, 25.17], [1.34, 10.3, 24.93], [0.0, 12.49, 7.36], [2.08, 14.57, 7.23], [2.09, 14.58, 10.22], [4.16, 12.49, 10.25], [0.0, 12.49, 13.19], [2.08, 14.58, 13.19], [2.08, 14.58, 16.13], [0.0, 12.49, 16.13], [0.0, 12.49, 19.08], [2.08, 14.58, 19.08], [2.14, 14.56, 22.02], [4.11, 12.47, 22.05], [3.4, 12.16, 25.24], [2.92, 14.79, 24.93], [3.71, 8.22, 37.61], [3.7, 10.45, 37.34], [1.61, 9.9, 37.08], [1.6, 7.68, 36.01], [2.64, 11.3, 35.75], [3.67, 9.36, 35.48], [1.58, 9.93, 34.42], [2.61, 7.98, 34.15], [3.65, 11.6, 33.89], [3.64, 9.39, 32.82], [1.55, 8.84, 32.56], [1.56, 11.06, 32.29], [3.64, 11.63, 31.2], [0.52, 9.67, 30.96], [2.6, 9.13, 30.67], [1.53, 11.08, 29.64], [3.63, 10.54, 29.34], [0.54, 8.62, 29.03], [2.64, 9.18, 27.98], [2.69, 11.32, 27.92], [0.61, 10.77, 27.51], [0.58, 4.06, 37.61], [0.58, 6.28, 37.34], [2.66, 5.73, 37.08], [2.64, 3.52, 36.01], [3.68, 7.13, 35.75], [0.55, 5.19, 35.48], [2.62, 5.76, 34.42], [3.65, 3.82, 34.15], [0.53, 7.43, 33.89], [0.51, 5.22, 32.82], [2.59, 4.67, 32.56], [2.6, 6.89, 32.29], [0.52, 7.46, 31.2], [1.56, 5.5, 30.96], [3.64, 4.97, 30.67], [2.55, 6.91, 29.64], [0.47, 6.38, 29.32], [1.55, 4.46, 29.02], [3.63, 5.0, 27.98], [3.68, 7.16, 27.91], [1.6, 6.65, 27.49], [1.62, 16.55, 37.61], [1.62, 2.12, 37.34], [3.7, 1.57, 37.08], [3.68, 16.01, 36.01], [0.55, 2.97, 35.75], [1.59, 1.03, 35.48], [3.66, 1.6, 34.42], [0.53, 16.31, 34.15], [1.57, 3.27, 33.89], [1.55, 1.06, 32.82], [3.63, 0.51, 32.56], [3.63, 2.73, 32.29], [1.55, 3.29, 31.2], [2.59, 1.33, 30.97], [0.5, 0.8, 30.67], [3.57, 2.75, 29.64], [1.49, 2.22, 29.32], [2.57, 0.29, 29.04], [0.48, 0.85, 28.0], [0.51, 3.0, 27.9], [2.6, 2.48, 27.49], [2.67, 12.39, 37.61], [2.66, 14.61, 37.34], [0.57, 14.06, 37.08], [0.56, 11.85, 36.01], [1.6, 15.46, 35.75], [2.63, 13.52, 35.48], [0.54, 14.09, 34.42], [1.57, 12.15, 34.15], [2.61, 15.76, 33.89], [2.59, 13.55, 32.82], [0.51, 13.0, 32.56], [0.51, 15.22, 32.29], [2.58, 15.78, 31.2], [3.64, 13.82, 30.97], [1.56, 13.3, 30.67], [0.42, 15.24, 29.65], [2.51, 14.72, 29.31], [3.64, 12.8, 29.02], [1.54, 13.34, 27.95], [1.5, 15.52, 27.91], [3.61, 15.05, 27.48]], "largest_force_eV_per_A": 0.076}, "run_times": ["structure search with the learned potential PET-MAD and D3 (140 atoms): 160 s on 16 vCPUs (Intel Xeon).", "r²SCAN+rVV10 potentials and edges of a bulk crystal in our DFT code (2 atoms): 4 s on 16 vCPUs (AMD EPYC).", "HSE06 band edges of a bulk crystal in our DFT code (2 atoms): 5 s on 16 vCPUs (AMD EPYC).", "r²SCAN+rVV10 relaxation of a slab in our DFT code, 3 runs (56 to 140 atoms): 30 to 3,053 s each on 16 vCPUs (AMD EPYC).", "r²SCAN+rVV10 single point of a slab in our DFT code (140 atoms): 379 s on 60 vCPUs (AMD EPYC).", "r²SCAN+rVV10 single point of a slab in our DFT code, 2 runs (56 to 84 atoms): 44 to 192 s each on 16 vCPUs (AMD EPYC)."]}